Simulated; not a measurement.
{"formula": "Cs3Gd2Br9", "space_group": "R-3c", "property": "Bader charges", "method": {"name": "r²SCAN+rVV10, with Bader's analysis of the density", "program": "our DFT code", "known_error": "In our tests on over 100 crystals, our DFT code's and VASP's mean charges of an element differed by 0.01 e in the median, and by about 0.3 e at most, in perchlorates, where our DFT code's match a calculation with all the electrons."}, "notes": ["A Bader charge is not an oxidation state: in a salt it's usually smaller, and in an alloy it also counts how the atoms share the space.", "Our own script averages the atoms' charges, and gives any maximum of the density on a bond between two like atoms of a non-metal or metalloid to those atoms.", "The remaining notes are on the crystal's structure and ground state.", "The gap of a halide in r²SCAN+rVV10 is typically 25 to 35% too narrow, by our tests.", "r²SCAN+rVV10 can choose the wrong magnetic order, or give one to a crystal that really has none."], "caution": "The crystal's structure or ground state is in some doubt; see the notes after the results.", "structure": {"cell": {"a": 13.595, "c": 19.142}, "sites": [["Cs", "18e", 0.3372, 0, 0.25], ["Gd", "12c", 0, 0, 0.1478], ["Br", "18e", 0.8404, 0, 0.25], ["Br", "36f", 0.0072, 0.1825, 0.4165]], "relaxed_in": "r²SCAN+rVV10", "starting_structure": "a guess, made by putting other elements into another crystal's structure, and relaxing or resizing it with learned potentials"}, "values": {"mean_charges_e": {"Cs": 0.87, "Gd": 1.97, "Br": -0.73}, "mean_basin_volumes_Å3": {"Cs": 39.4, "Gd": 17.1, "Br": 39.8}}, "ground_state": {"method": "r²SCAN+rVV10", "program": "our DFT code", "energy_above_hull_meV_per_atom": 0, "magnetic_order": "antiferromagnetic", "kind_of_order_is_decided_in_this_method": false}, "notes_on_the_results": {"notes": ["The remaining notes are on the crystal's structure and ground state.", "The magnetic order is undecided, since the lowest states are too close to rank with confidence."]}, "run_times": {"this_property": ["Our DFT code, r²SCAN+rVV10 single point with Bader charges (28 atoms, 50 k-points, spin-polarised): 2.5 min on 16 vCPUs (Intel Xeon)."]}}